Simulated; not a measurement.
{"series": "Adsorption of fluorinating gases on fluorinated monoclinic HfO₂(001), with 7.6 bridging F per nm²", "what_changes": "the gas", "about": "These values are gathered from the members' own records, and the series may have further members that aren't given here. A pair of members is compared in the methods that have both. The methods disagree on it if two put it in opposite orders, each by more than any stated margin, and it's otherwise too close to tell if one is within that margin. Signs are counted likewise. A percentage is null where the mean size is within the margin. Agreement between methods doesn't show that they're right.", "quantities": [{"quantity": "adsorption energy, in eV", "methods_and_checks": ["Plane-wave PAW DFT, with one adsorbate in a periodic slab's cell. A learned potential proposed the poses, r²SCAN+rVV10 relaxed the best, and the other functionals took its lowest structure, which they relaxed again on metals and left as it was elsewhere, so another form may be lower in them. Each value is for the lowest structure found in which the adsorbate stays whole, counted from the clean slab and the free adsorbate, and is negative for binding. A member that reacted in every start, or in effect in its lowest structure, is missing. Reactions weren't searched for and no barrier was calculated, so a member with no remark on a lower product may be only metastable too. Members can also differ in their cell, as each one's coverage shows, and unlike surfaces in their slab's thickness and in how fully they're ended."], "members": [{"member": "F2", "note": "0.9 per nm²; F bonded to the surface's Hf at 2.55 Å; counted from a metastable form of the clean slab; the search also met a lower product of a reaction, at -3.50 eV in r²SCAN+rVV10; its class is unchecked against measurements", "r²SCAN+rVV10": -0.32, "rev-vdW-DF2": -0.19, "RPBE-D3": -0.04, "HSE06-D3": -0.12, "ωB97M-V": -0.25}, {"member": "NF3", "note": "0.9 per nm²; N bonded to the surface's Hf at 2.63 Å; counted from a metastable form of the clean slab; the search also met a lower product of a reaction, at -4.93 eV in r²SCAN+rVV10; its class is unchecked against measurements", "r²SCAN+rVV10": -0.55, "rev-vdW-DF2": -0.35, "RPBE-D3": -0.16, "HSE06-D3": -0.38, "ωB97M-V": -0.52}, {"member": "SF6", "note": "0.9 per nm²; F bonded to the surface's Hf at 2.61 Å; counted from a metastable form of the clean slab; its class is unchecked against measurements", "r²SCAN+rVV10": -0.43, "rev-vdW-DF2": -0.25, "RPBE-D3": -0.17, "HSE06-D3": -0.35, "ωB97M-V": -0.41}, {"member": "ClF3", "note": "0.9 per nm²; F bonded to the surface's Hf at 2.24 Å; counted from a metastable form of the clean slab; the search also met a lower product of a reaction, at -1.83 eV in r²SCAN+rVV10; its class is unchecked against measurements", "r²SCAN+rVV10": -0.89, "rev-vdW-DF2": -0.66, "RPBE-D3": -0.44, "HSE06-D3": -0.72, "ωB97M-V": -0.89}, {"member": "XeF2", "note": "0.9 per nm²; F bonded to the surface's Hf at 2.21 Å; counted from a metastable form of the clean slab; the search also met a lower product of a reaction, at -1.63 eV in r²SCAN+rVV10; its class is unchecked against measurements", "r²SCAN+rVV10": -1.07, "rev-vdW-DF2": -0.87, "RPBE-D3": -0.71, "HSE06-D3": -1.0, "ωB97M-V": -1.14}], "agreement": {"margin": 0.05, "all methods": {"on_each_member's_sign": {"agree": 4, "disagree": 0, "too_close_to_tell": 1}, "on_each_pair's_order": {"agree": 9, "disagree": 0, "too_close_to_tell": 1}}, "rev-vdW-DF2 against r²SCAN+rVV10": {"on_each_member's_sign": {"agree": 5, "disagree": 0}, "on_each_pair's_order": {"agree": 10, "disagree": 0}, "mean_difference": 0.188, "mean_absolute_difference_as_percent_of_the_mean_size": 28.8, "mean_absolute_difference_in_changes_between_members_as_percent_of_their_mean_size": 11.2}, "RPBE-D3 against r²SCAN+rVV10": {"on_each_member's_sign": {"agree": 4, "disagree": 0, "too_close_to_tell": 1}, "on_each_pair's_order": {"agree": 9, "disagree": 0, "too_close_to_tell": 1}, "mean_difference": 0.348, "mean_absolute_difference_as_percent_of_the_mean_size": 53.4, "mean_absolute_difference_in_changes_between_members_as_percent_of_their_mean_size": 25.0}, "HSE06-D3 against r²SCAN+rVV10": {"on_each_member's_sign": {"agree": 5, "disagree": 0}, "on_each_pair's_order": {"agree": 9, "disagree": 0, "too_close_to_tell": 1}, "mean_difference": 0.138, "mean_absolute_difference_as_percent_of_the_mean_size": 21.2, "mean_absolute_difference_in_changes_between_members_as_percent_of_their_mean_size": 17.9}, "ωB97M-V against r²SCAN+rVV10": {"on_each_member's_sign": {"agree": 5, "disagree": 0}, "on_each_pair's_order": {"agree": 10, "disagree": 0}, "mean_difference": 0.01, "mean_absolute_difference_as_percent_of_the_mean_size": 5.8, "mean_absolute_difference_in_changes_between_members_as_percent_of_their_mean_size": 15.8}}}]}